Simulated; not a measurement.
{"formula": "Li4Gd3Pb4", "space_group": "Immm", "property": "magnetic ground state among collinear orders", "method": {"name": "r²SCAN", "program": "dft", "known_error": "On compounds whose moments are Gd's in our tests, it told rightly whether a magnet has a net moment or is an antiferromagnet in 74 of 88, and gave a net moment to 14 of the 68 antiferromagnets. Its competing phases and elements may have used any of our builds. Put on one zero, their energies agreed within 0.13 meV per atom in nine of ten, but about one magnetic run in fifty ended in another state."}, "notes": ["The moments are spins alone, and a site's is that within a sphere whose radius is about 0.4 of its atom's shortest bond.", "A label such as Gd1 counts that element's sites, in the structure's order.", "The values with spin–orbit coupling rest on a further run, with no atom moved and the spins started along c. All the others leave it out.", "r²SCAN can choose the wrong magnetic order in a metal."], "caution": "Some of these results are doubtful; see the notes after them.", "structure": {"cell": {"a": 4.669, "b": 7.257, "c": 15.338}, "sites": [["Li", "8l", 0, 0.3096, 0.3259], ["Gd", "2a", 0, 0, 0], ["Gd", "4j", 0.5, 0, 0.3728], ["Pb", "4h", 0, 0.2055, 0.5], ["Pb", "4i", 0, 0, 0.2144]], "relaxed_in": "r²SCAN", "starting_structure": "a guess, made by putting other elements into another crystal's structure, and relaxing or resizing it with learned potentials"}, "values": {"magnetic_order": "antiferromagnetic", "kind_of_order_is_decided_in_this_method": true, "net_moment_μB_per_formula_unit": 0.0, "site_moments_μB": {"Gd1": [7.13, -7.13], "Gd2": [7.2, -7.2], "Pb1": [0.05, -0.05]}, "with_spin_orbit": {"sizes_of_spin_moments_μB": {"Gd": 7.16}}, "without_it_on_the_same_k_points": {"sizes_of_spin_moments_μB": {"Gd": 7.18}}, "list_of_orders": [{"order": "the ground state's order (spins opposed in none of the Gd2–Gd2 pairs at 3.91 Å, none of the Gd1–Gd2 pairs at 4.12 Å, none of the Gd1–Gd1 pairs at 4.67 Å and all of the Gd2–Gd2 pairs at 5.72 Å)", "energy_meV_per_magnetic_atom": -18.8}, {"order": "spins opposed in none of the Gd2–Gd2 pairs at 3.91 Å, all of the Gd1–Gd2 pairs at 4.12 Å, all of the Gd1–Gd1 pairs at 4.67 Å and half of the Gd2–Gd2 pairs at 5.72 Å", "energy_meV_per_magnetic_atom": -15.3}, {"order": "spins opposed in none of the Gd2–Gd2 pairs at 3.91 Å, all of the Gd1–Gd2 pairs at 4.12 Å, none of the Gd1–Gd1 pairs at 4.67 Å and none of the Gd2–Gd2 pairs at 5.72 Å", "energy_meV_per_magnetic_atom": -15.1}, {"order": "spins opposed in all of the Gd2–Gd2 pairs at 3.91 Å, half of the Gd1–Gd2 pairs at 4.12 Å, none of the Gd1–Gd1 pairs at 4.67 Å and half of the Gd2–Gd2 pairs at 5.72 Å", "energy_meV_per_magnetic_atom": -13.6}, {"order": "parallel spins", "energy_meV_per_magnetic_atom": 0}]}, "ground_state": {"method": "r²SCAN", "program": "dft", "energy_above_hull_meV_per_atom": 0}, "notes_on_the_results": {"notes": ["By their coarse meshes of k-points, the list's energies can be several meV off.", "Spins are parallel out to 4.67 Å, and opposed in all of the Gd2–Gd2 pairs at 5.73 Å and in none at 6.08 Å. The spins form (001) layers 1.9 to 3.8 Å apart, three up and three down.", "This is the lowest state found from 12 collinear starts. The list's distances and energies, per Gd, are from rougher runs with fewer k-points, on the structure relaxed from parallel spins. With the two compared states relaxed and with the full k-points, this state lies 19.0 meV per Gd below parallel spins. The list leaves out further states, from −14.4 up."]}}